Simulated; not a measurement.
{"formula": "Hf8AgZn3", "space_group": "P4/mmm", "property": "Bader charges", "method": {"name": "r²SCAN, with Bader's analysis of the density", "program": "our DFT code", "known_error": "In our tests on over 100 crystals, our DFT code's and VASP's mean charges of an element differed by 0.01 e in the median, and by about 0.3 e at most, in perchlorates, where our DFT code's match a calculation with all the electrons."}, "notes": ["A Bader charge is not an oxidation state: in a salt it's usually smaller, and in an alloy it also counts how the atoms share the space.", "Our own script averages the atoms' charges, and gives any maximum of the density on a bond between two like atoms of a non-metal or metalloid to those atoms.", "Electrons between the atoms, as in an electride, count as an atom's unless the density has a maximum there.", "The values leave out spin–orbit coupling."], "caution": "Some of these results are doubtful; see the notes after them.", "structure": {"cell": {"a": 3.227, "c": 22.759}, "sites": [["Hf", "2g", 0, 0, 0.1755], ["Hf", "2g", 0, 0, 0.3313], ["Hf", "2h", 0.5, 0.5, 0.0858], ["Hf", "2h", 0.5, 0.5, 0.4218], ["Ag", "1a", 0, 0, 0], ["Zn", "1b", 0, 0, 0.5], ["Zn", "2h", 0.5, 0.5, 0.2535]], "relaxed_in": "r²SCAN", "starting_structure": "a guess, made by putting other elements into another crystal's structure, and relaxing or resizing it with learned potentials"}, "values": {"mean_charges_e": {"Hf": null, "Ag": -1.19, "Zn": -1.15}, "mean_basin_volumes_Å3": {"Hf": 18.4, "Ag": 23.4, "Zn": 20.2}, "electrons_outside_the_atoms_per_formula_unit": null}, "ground_state": {"method": "r²SCAN", "program": "our DFT code", "energy_above_hull_meV_per_atom": 0, "magnetic_order": "none"}, "notes_on_the_results": {"notes": ["The density has maxima away from the nuclei, whose 1.20 electrons per formula unit belong to no atom.", "Some are so faint that a small change of the density could remove them. Hf has +0.73 e with them and about +0.58 without, so its charge is not settled.", "The basins leave out 2% of the cell, where the density is under 0.001 electrons per bohr³ or belongs to no atom."]}, "run_times": {"this_property": ["Our DFT code, r²SCAN single point with Bader charges (12 atoms, 484 k-points): 2.3 min on 4 vCPUs (Intel Xeon)."]}}